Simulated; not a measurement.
{"formula": "FrLiMnSe2", "space_group": "I-4m2", "property": "effective masses", "method": {"name": "r²SCAN+rVV10 without spin–orbit coupling or phonons, as the bare bands' conductivity masses, averaged over each edge's carriers at 300 K", "program": "The DFT code and BoltzTraP2 26.3.1", "known_error": "We have no test on magnets, whose masses depend strongly on the functional."}, "notes": ["A carrier's mass is the harmonic mean over directions.", "The distance to the next band is the least at one k-point, among the states within 0.1 eV of the edge.", "The masses are averaged over magnetic domains.", "Spin–orbit coupling on its heavy atoms can change the masses markedly.", "The moments are held in their order, which a real crystal may have lost at 300 K. Another order, even of nearly the same energy, can halve or double a heavy mass.", "The remaining notes are on the crystal's structure and ground state.", "Nearly all the compounds of Fr from which the hull is built are copies of like elements' compounds, so a missing competing phase is likelier than usual.", "Without a U, the gap in r²SCAN+rVV10 of a compound with moments on an open d shell can be several times too narrow.", "r²SCAN+rVV10 can choose the wrong magnetic order, or give one to a crystal that really has none."], "structure": {"cell": {"a": 4.291, "c": 14.673}, "sites": [["Fr", "2a", 0, 0, 0], ["Li", "2c", 0, 0.5, 0.25], ["Mn", "2d", 0, 0.5, 0.75], ["Se", "4e", 0, 0, 0.344]], "relaxed_in": "r²SCAN+rVV10", "starting_structure": "a guess, made by putting other elements into another crystal's structure, with its cell estimated from like compounds, by learned potentials and a fit to DFT's volumes"}, "values": {"electron_mass_mₑ": 1.2, "electron_masses_by_direction_mₑ": {"in the ab plane": 0.93, "along c": 2.3}, "electron_density_of_states_mass_mₑ": 1.1, "effective_density_of_conduction_states_at_300_K_per_cm3": 2.7e+19, "distance_to_the_next_conduction_band_of_its_spin_eV": 0.06, "hole_mass_mₑ": 1.3, "hole_masses_by_direction_mₑ": {"in the ab plane": 1.5, "along c": 0.97}, "hole_density_of_states_mass_mₑ": 1.2, "effective_density_of_valence_states_at_300_K_per_cm3": 3.2e+19, "distance_to_the_next_valence_band_of_its_spin_eV": 0.42}, "ground_state": {"method": "r²SCAN+rVV10", "program": "dft", "energy_above_hull_meV_per_atom": 0, "magnetic_order": "antiferromagnetic"}, "notes_on_the_results": {"notes": ["The magnetic cell is twice as large as the crystal's primitive cell. That folds the bands, so the next band can be the same one, brought from another wavevector."]}, "run_times": {"this_property": ["r²SCAN+rVV10 single point with band energies, 5 runs (10 atoms, 144 k-points, spin-polarised): from 39 s (bands at 42 k-points) to 1.8 min (bands at 320 k-points) on 16 vCPUs, summing to 6.1 min.", "BoltzTraP2, band interpolation and Boltzmann transport (10 atoms, 12 bands, 452 irreducible k-points): 7 s on 4 vCPUs (AMD EPYC).", "Together these used 98 vCPU-minutes."]}}